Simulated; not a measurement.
{"series": "Ordered monolayers: R = phenyl; bare α-Al₂O₃(0001); 5.11 molecules per nm²", "what_changes": "the head", "about": "These values are gathered from the members' own records, and the series may have further members that aren't given here. A pair of members is compared in the methods that have both. The methods disagree on it if two put it in opposite orders, each by more than any stated margin, and it's otherwise too close to tell if one is within that margin. Signs are counted likewise. A percentage is null where the mean size is within the margin. Agreement between methods doesn't show that they're right.", "quantities": [{"quantity": "the energy of the equation, per molecule, in eV", "methods_and_checks": ["Plane-wave PAW DFT in VASP 6.6.1, at 0 K with no vibrations. rev-vdW-DF2 relaxed the structures, and r²SCAN+rVV10, optB88-vdW and BEEF-vdW are single points on those. These calculations missed our marks against measured monolayers, as their changes of work function are off by 69 to 87%, mostly too negative, and their energies are unchecked. A second, harder search of 55 random layers found a packing over 0.1 eV lower for 3 of them, by up to 0.3 eV (16%). It moved their changes of work function, which depend strongly on the packing, by about 0.14 eV (12%) on average, and by up to 1.6 eV."], "members": [{"member": "R–COOH → RCOO* + H*", "rev-vdW-DF2": -2.46, "r²SCAN+rVV10": -2.65, "optB88-vdW": -2.73, "BEEF-vdW": -2.11}, {"member": "R–NH₂ → RNH₂*", "rev-vdW-DF2": -1.42, "r²SCAN+rVV10": -1.56, "optB88-vdW": -1.65, "BEEF-vdW": -0.95}, {"member": "R–OH → RO* + H*", "rev-vdW-DF2": -1.94, "r²SCAN+rVV10": -2.07, "optB88-vdW": -2.18, "BEEF-vdW": -1.7}, {"member": "R–PO(OH)₂ → RPO₃H* + H*", "note": "Protons moved as it relaxed. In each cell the molecules have given 4 to the face, where by the equation they give 2. The values are of the relaxed structure. One of the face's Al has moved by 1.0 Å under the layer, and the values include that change of the face.", "rev-vdW-DF2": -3.72, "r²SCAN+rVV10": -4.04, "optB88-vdW": -4.03, "BEEF-vdW": -2.88}, {"member": "R–SH → RS* + H*", "rev-vdW-DF2": -1.51, "r²SCAN+rVV10": -1.61, "optB88-vdW": -1.71, "BEEF-vdW": -1.12}, {"member": "R–SO₃H → RSO₃* + H*", "note": "One of the face's Al has moved by 0.8 Å under the layer, and the values include that change of the face.", "rev-vdW-DF2": -2.69, "r²SCAN+rVV10": -2.94, "optB88-vdW": -3.01, "BEEF-vdW": -2.06}], "agreement": {"margin": 0.1, "all methods": {"on_each_member's_sign": {"agree": 6, "disagree": 0}, "on_each_pair's_order": {"agree": 13, "disagree": 0, "too_close_to_tell": 2}}, "r²SCAN+rVV10 against rev-vdW-DF2": {"on_each_member's_sign": {"agree": 6, "disagree": 0}, "on_each_pair's_order": {"agree": 14, "disagree": 0, "too_close_to_tell": 1}, "mean_difference": -0.188, "mean_absolute_difference_as_percent_of_the_mean_size": 8.2, "mean_absolute_difference_in_changes_between_members_as_percent_of_their_mean_size": 9.7}, "optB88-vdW against rev-vdW-DF2": {"on_each_member's_sign": {"agree": 6, "disagree": 0}, "on_each_pair's_order": {"agree": 14, "disagree": 0, "too_close_to_tell": 1}, "mean_difference": -0.262, "mean_absolute_difference_as_percent_of_the_mean_size": 11.4, "mean_absolute_difference_in_changes_between_members_as_percent_of_their_mean_size": 5.6}, "BEEF-vdW against rev-vdW-DF2": {"on_each_member's_sign": {"agree": 6, "disagree": 0}, "on_each_pair's_order": {"agree": 13, "disagree": 0, "too_close_to_tell": 2}, "mean_difference": 0.487, "mean_absolute_difference_as_percent_of_the_mean_size": 21.3, "mean_absolute_difference_in_changes_between_members_as_percent_of_their_mean_size": 25.2}}}, {"quantity": "the change of work function, in eV", "methods_and_checks": ["Plane-wave PAW DFT in VASP 6.6.1, at 0 K with no vibrations. rev-vdW-DF2 relaxed the structures, and r²SCAN+rVV10, optB88-vdW and BEEF-vdW are single points on those. These calculations missed our marks against measured monolayers, as their changes of work function are off by 69 to 87%, mostly too negative, and their energies are unchecked. A second, harder search of 55 random layers found a packing over 0.1 eV lower for 3 of them, by up to 0.3 eV (16%). It moved their changes of work function, which depend strongly on the packing, by about 0.14 eV (12%) on average, and by up to 1.6 eV."], "members": [{"member": "R–COOH → RCOO* + H*", "rev-vdW-DF2": -1.72, "r²SCAN+rVV10": -1.69, "optB88-vdW": -1.73, "BEEF-vdW": -1.64}, {"member": "R–NH₂ → RNH₂*", "rev-vdW-DF2": -3.18, "r²SCAN+rVV10": -3.21, "optB88-vdW": -3.21, "BEEF-vdW": -3.2}, {"member": "R–OH → RO* + H*", "rev-vdW-DF2": 1.49, "r²SCAN+rVV10": 1.66, "optB88-vdW": 1.51, "BEEF-vdW": 1.63}, {"member": "R–PO(OH)₂ → RPO₃H* + H*", "note": "Protons moved as it relaxed. In each cell the molecules have given 4 to the face, where by the equation they give 2. The values are of the relaxed structure. One of the face's Al has moved by 1.0 Å under the layer, and the values include that change of the face.", "rev-vdW-DF2": -0.6, "r²SCAN+rVV10": -0.48, "optB88-vdW": -0.59, "BEEF-vdW": -0.46}, {"member": "R–SH → RS* + H*", "rev-vdW-DF2": 0.5, "r²SCAN+rVV10": 0.6, "optB88-vdW": 0.52, "BEEF-vdW": 0.64}, {"member": "R–SO₃H → RSO₃* + H*", "note": "One of the face's Al has moved by 0.8 Å under the layer, and the values include that change of the face.", "rev-vdW-DF2": -2.91, "r²SCAN+rVV10": -2.9, "optB88-vdW": -2.93, "BEEF-vdW": -2.84}], "agreement": {"margin": 0.3, "all methods": {"on_each_member's_sign": {"agree": 6, "disagree": 0}, "on_each_pair's_order": {"agree": 14, "disagree": 0, "too_close_to_tell": 1}}, "r²SCAN+rVV10 against rev-vdW-DF2": {"on_each_member's_sign": {"agree": 6, "disagree": 0}, "on_each_pair's_order": {"agree": 14, "disagree": 0, "too_close_to_tell": 1}, "mean_difference": 0.0667, "mean_absolute_difference_as_percent_of_the_mean_size": 4.4, "mean_absolute_difference_in_changes_between_members_as_percent_of_their_mean_size": 4.0}, "optB88-vdW against rev-vdW-DF2": {"on_each_member's_sign": {"agree": 6, "disagree": 0}, "on_each_pair's_order": {"agree": 14, "disagree": 0, "too_close_to_tell": 1}, "mean_difference": -0.00167, "mean_absolute_difference_as_percent_of_the_mean_size": 1.1, "mean_absolute_difference_in_changes_between_members_as_percent_of_their_mean_size": 1.1}, "BEEF-vdW against rev-vdW-DF2": {"on_each_member's_sign": {"agree": 6, "disagree": 0}, "on_each_pair's_order": {"agree": 14, "disagree": 0, "too_close_to_tell": 1}, "mean_difference": 0.0917, "mean_absolute_difference_as_percent_of_the_mean_size": 5.7, "mean_absolute_difference_in_changes_between_members_as_percent_of_their_mean_size": 3.1}}}]}